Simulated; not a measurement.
{"material": "Pnma MoGe₂(001) on Fm-3m HfO₂(111)", "family": "metals on semiconductors and insulators", "design": {"substrate": "HfO2 Fm-3m", "film": "MoGe2", "fit": 1}, "method": "One abrupt interface between two stoichiometric slabs in vacuum, at 0 K, with the film strained to the substrate. Indices are on the axes of each space group's standard setting. Each crystal was relaxed beforehand in r²SCAN+rVV10 in VASP. The learned potential PET-MAD ranked its faces and endings, and with D3 chose the arrangement, and but for magnetic metals and some other magnets set the film's thinning and inner displacements and each slab's far face, which DFT holds as they are. r²SCAN+rVV10 in our DFT code (PAW, 480 eV, dipole correction) relaxed up to 6 Å on each side of the interface, and the same atoms of each slab alone, for up to three pairs of endings. The values are those of the pair with the highest work of separation less the cost of its two cuts, which is the potential's less what the bare slabs gain in DFT. Band edges are those of the unstrained bulk crystals in HSE06, plus any spin–orbit shift from r²SCAN in VASP, lined up by the atoms' potentials in each slab's middle, and followed to the interface along any field there.", "check_against_measurements": {"summary": "The barriers were compared with published measurements on 249 pairs, whatever face was measured and with a pair's two barriers related by its measured gap, and were 0.45 eV off for electrons and 0.53 for holes (root mean square), with the largest misses on wide gaps. Their differences between two substrates under one metal beat predicting none, though for electrons only narrowly without the gaps of over 5 eV, but those between two metals on one substrate didn't: they were 0.44 eV off against 0.38, though 70% of those measured at 0.2 eV or more had the right sign. The works were compared with those of 62 pairs, mostly from liquid drops on ceramics or glass and then raised by 28% (the median by which the solid metals' calculated surface energies exceed their liquids' measured surface tensions), and were 0.76 J/m² too high on average, most of all on nitrides, SiC and diamond, and their differences were worse than predicting none (1.04 against 0.54 J/m²). The dipole is unchecked. Where two metals' barriers were calculated to differ by 0.65 eV or more, the measured difference was typically a third of that, so a ranking of metals is the calculation's, and may not hold in real contacts. The 25 electron barriers that were calculated at 0.6 eV or less, with 1.5 eV or more for holes, were 0.5 eV too low on average. About a fifth of the library was added after this comparison: most of its magnets, ordered alloys and semimetals, every crystal of over 24 atoms, and those with Pr, Nd or a noble gas. Eleven electron barriers with those metals, seven of them Cr's, were then 0.77 eV off, or 0.43 without Cr on BN, which was 2.2 eV too low. Three more were stopped unfinished.", "properties": {"electron barrier": {"bar": "missed, with an error in a change of substrate of 0.63 eV, against a bar of 0.40 and 1.31 for predicting no change", "least_change_taken_as_resolved": "0.65 eV"}, "hole barrier": {"bar": "missed, with an error in a change of substrate of 0.80 eV, against a bar of 0.40 and 1.71 for predicting no change", "least_change_taken_as_resolved": "0.8 eV"}}, "failed": {"a barrier's change between two metals on one substrate": "an error of 0.44 eV, against a bar of 0.40 and 0.38 for predicting no change", "work of separation": "an error in a change of 1.04 J/m², against a bar of 0.45 and 0.54 for predicting no change"}}, "known_limit": "Against measurements of liquid metals on crystals with a gap, this method's works of separation did worse than predicting no change. They are those of ideal, clean faces, and can be many times the measured ones, above all on diamond, SiC and nitrides. Our DFT code often warns that a k-mesh, which is shifted off Γ, lacks the crystal's symmetry. For 107 bulk crystals with that warning, the HSE06 gaps were within 0.1 eV of VASP's. Its effect on the slabs is untested.", "warnings": ["Nothing tests how far the two crystals would react in time, or whether this interface could be grown. Other faces, endings or oxygen contents can give very different values."], "substrate": {"formula": "HfO2", "space_group": "Fm-3m", "lattice_lengths_A": [5.038, 5.038, 5.038], "face": "(111)", "cells_in_the_ending": 1, "outer_planes_before_relaxing": "O, Hf at 0.7 Å, O at 1.5 Å, O at 2.9 Å", "on_the_relaxed_bare_face": "each element's outermost atom lies at a depth of 0.0 Å for O and 0.8 Å for Hf", "hse06_gap_eV": 5.43, "r2scan_rvv10_gap_without_spin_orbit_coupling_eV": 4.29, "spin_orbit_coupling_included": true, "bare_ionisation_energy_eV": 7.87, "bare_electron_affinity_eV": 2.44}, "film": {"formula": "MoGe2", "space_group": "Pnma", "lattice_lengths_A": [6.334, 3.451, 8.56], "face": "(001)", "cells_in_the_ending": 1, "outer_planes_before_relaxing": "Ge, Mo at 0.3 Å, Mo at 1.7 Å, Ge at 2.0 Å", "on_the_relaxed_bare_face": "each element's outermost atom lies at a depth of 0.0 Å for Ge and 0.3 Å for Mo", "note": "The lattice lengths are the unstrained crystal's, and the bare levels the strained film's.", "bare_work_function_eV": 4.29}, "fit": "1 cell of MoGe₂(001) on 2 of HfO₂(111), with [010] along [10-1], in 22.0 Å² and 60 atoms; the film is strained by +3.2% and −2.6% in the plane and +0.0% along its normal", "values": {"electron_barrier_eV": 1.73, "hole_barrier_eV": 3.7, "work_of_separation_J_per_m2": 1.59, "shortest_distance_across_A": 2.12, "interface_dipole_eV": 0.13}, "standard_errors": {}, "definitions": {"electron_barrier_eV": "The substrate's conduction edge less the Fermi level.", "hole_barrier_eV": "The Fermi level less the substrate's valence edge.", "work_of_separation_J_per_m2": "The energy to part the interface into two relaxed slabs, with the film still strained.", "shortest_distance_across_A": "The shortest distance between an atom of the substrate and one of the film.", "interface_dipole_eV": "How far joining raises the film's levels against the substrate's, from where a common vacuum level puts them."}, "search": ["the learned potential PET-MAD, with D3's dispersion, relaxed 32 placings of 2 pairs of endings, and has a work of separation of 1.94 J/m² for this one", "HfO₂ ends, before relaxing and in one cell of its face, in O, Hf at 0.7 Å, O at 1.5 Å, O at 2.9 Å", "MoGe₂ ends, before relaxing and in one cell of its face, in Ge, Mo at 0.3 Å, Mo at 1.7 Å, Ge at 2.0 Å"], "other_endings": ["in the same DFT with MoGe₂ ending in Ge, Ge at 0.7 Å, Ge at 1.5 Å, Mo at 1.8 Å, which ranks 0.80 J/m² behind: electron barrier 1.22 eV, hole barrier 4.21 eV, dipole +1.71 eV and work of separation 0.81 J/m², with a bare work function of 5.36 eV for MoGe₂ and Ge–O nearest across (its joined cell's furthest atom, of O, moved 0.59 Å)"], "bonding": "shortest distance across 2.12 Å (Ge–O, the film's atom first); contacts within 1.17 times their covalent radii and 0.7 Å of both atoms' shortest: Ge–O 4.5 per nm² at 2.12 Å, Mo–O 4.5 per nm² at 2.15 Å", "structure": {"cell_A": [[3.562, 0.0, 0.0], [0.0, 6.17, 0.0], [0.0, 0.0, 46.08]], "symbols": "O Hf O O Hf O O Hf O O Hf O O Hf O O Hf O O Hf O O Hf O O Hf O O Hf O O Hf O O Hf O O Hf O O Hf O Ge Ge Ge Mo Mo Ge Ge Ge Ge Mo Mo Ge Ge Ge Ge Mo Mo Ge", "substrate_atoms": 42, "positions_from_the_learned_potential_A": [[0.0, 2.06, 6.55], [3.56, 6.16, 7.35], [1.78, 1.03, 8.08], [0.0, 6.17, 9.48], [1.78, 1.03, 10.23], [3.56, 2.06, 10.95], [1.78, 1.03, 12.42], [0.0, 2.06, 13.15], [0.0, 0.0, 13.88], [0.0, 2.06, 15.33], [0.0, 0.0, 16.06], [1.78, 1.03, 16.78], [0.0, 0.0, 18.24], [1.78, 1.03, 18.97], [0.0, 2.06, 19.69], [1.78, 0.98, 21.15], [3.56, 2.08, 21.84], [0.0, 0.1, 22.69], [0.0, 2.19, 24.22], [3.56, 0.03, 24.75], [1.78, 0.87, 25.54], [1.78, 5.14, 6.55], [1.78, 3.08, 7.35], [0.0, 4.11, 8.08], [1.78, 3.08, 9.48], [3.56, 4.11, 10.23], [1.78, 5.14, 10.95], [3.56, 4.11, 12.42], [1.78, 5.14, 13.15], [1.78, 3.09, 13.88], [1.78, 5.14, 15.33], [1.78, 3.09, 16.06], [3.56, 4.11, 16.78], [1.78, 3.09, 18.24], [0.0, 4.11, 18.97], [1.78, 5.14, 19.69], [0.0, 4.17, 21.23], [1.78, 5.16, 21.84], [1.78, 2.99, 22.61], [1.78, 5.06, 24.0], [1.78, 3.14, 24.8], [3.56, 4.34, 25.71], [1.78, 1.26, 39.53], [3.56, 2.91, 38.78], [1.78, 4.94, 37.73], [3.56, 0.63, 37.47], [3.56, 3.68, 36.25], [1.78, 1.72, 35.89], [3.56, 6.07, 35.03], [1.78, 4.36, 34.42], [3.56, 2.54, 33.59], [1.78, 0.58, 33.25], [1.78, 3.68, 31.96], [3.56, 5.64, 31.54], [1.78, 1.32, 30.78], [3.56, 3.05, 30.13], [1.78, 4.84, 28.99], [3.56, 0.63, 28.98], [0.0, 3.54, 27.64], [1.78, 1.74, 27.47]], "relaxed_positions_A": [[0.0, 2.06, 6.55], [3.56, 6.16, 7.35], [1.78, 1.03, 8.08], [0.0, 6.17, 9.48], [1.78, 1.03, 10.23], [3.56, 2.06, 10.95], [1.78, 1.03, 12.42], [0.0, 2.06, 13.15], [0.0, 0.0, 13.88], [0.0, 2.06, 15.33], [0.0, 0.0, 16.06], [1.78, 1.03, 16.78], [0.0, 0.0, 18.24], [1.78, 1.03, 18.97], [0.0, 2.06, 19.69], [1.78, 0.96, 21.11], [3.56, 2.09, 21.89], [0.0, 0.13, 22.7], [0.0, 2.25, 24.2], [3.56, 0.04, 24.76], [1.78, 0.88, 25.47], [1.78, 5.14, 6.55], [1.78, 3.08, 7.35], [0.0, 4.11, 8.08], [1.78, 3.08, 9.48], [3.56, 4.11, 10.23], [1.78, 5.14, 10.95], [3.56, 4.11, 12.42], [1.78, 5.14, 13.15], [1.78, 3.09, 13.88], [1.78, 5.14, 15.33], [1.78, 3.09, 16.06], [3.56, 4.11, 16.78], [1.78, 3.09, 18.24], [0.0, 4.11, 18.97], [1.78, 5.14, 19.69], [0.0, 4.2, 21.21], [1.78, 5.16, 21.88], [1.78, 2.99, 22.55], [1.78, 5.03, 23.98], [1.78, 3.17, 24.91], [3.56, 4.39, 25.72], [1.78, 1.18, 39.51], [3.56, 2.83, 38.76], [1.78, 4.86, 37.71], [3.56, 0.54, 37.45], [3.56, 3.6, 36.22], [1.78, 1.63, 35.87], [3.56, 5.98, 35.01], [1.78, 4.28, 34.39], [3.56, 2.46, 33.57], [1.78, 0.5, 33.22], [1.78, 3.6, 31.93], [3.56, 5.54, 31.51], [1.78, 1.22, 30.76], [3.56, 2.95, 30.12], [1.78, 4.75, 29.11], [3.56, 0.55, 28.96], [0.0, 3.45, 27.65], [1.78, 1.65, 27.45]], "largest_force_eV_per_A": 0.075}, "run_times": ["structure search with the learned potential PET-MAD and D3 (60 atoms): 147 s on 16 vCPUs (Intel Xeon).", "r²SCAN+rVV10 potentials and edges of a bulk crystal in our DFT code (3 atoms): 7 s on 16 vCPUs (Intel Xeon).", "HSE06 band edges of a bulk crystal in our DFT code (3 atoms): 8 s on 16 vCPUs (Intel Xeon).", "r²SCAN+rVV10 relaxation of a slab in our DFT code, 5 runs (18 to 60 atoms): 63 to 405 s each on 16 vCPUs (AMD EPYC).", "r²SCAN+rVV10 single point of a slab in our DFT code, 5 runs (18 to 60 atoms): 23 to 187 s each on 16 vCPUs (Intel Xeon)."]}